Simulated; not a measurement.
{"series": "Reactions of Hf(CH3O)3Cp, by its Hf–OCH3, at models of a dielectric's sites", "what_changes": "the site", "about": "These values are gathered from the members' own records, and the series may have further members that aren't given here. A pair of members is compared in the methods that have both. The methods disagree on it if two put it in opposite orders, each by more than any stated margin, and it's otherwise too close to tell if one is within that margin. Signs are counted likewise. A percentage is null where the mean size is within the margin. Agreement between methods doesn't show that they're right.", "quantities": [{"quantity": "the reaction's enthalpy at 298 K, in kJ/mol", "methods_and_checks": ["Single points in def2-TZVPD in PySCF, on ωB97X-D3(BJ) structures (or in a few cases ωB97X-V's) that the learned potential OrbMol-v2 proposed, with harmonic thermal terms. Each is one reaction of free molecules in the gas, which was listed by rule, and the pair may react faster in another way. Against measurements on small molecules, ωB97M-V missed three of our five marks. Its reaction enthalpies are off by 7 kJ/mol on average (8%) in 27 cases with no transition metal, which passed, and by 20 (24%) in 14 with one, which missed. Its 16 rates of abstraction are off threefold on average, which passed. Its 12 other rates are off twentyfold, and their changes between like cases by 106%, which missed. The worst are its only two of transition metals: Ti(NMe2)4 with NH3 is ten million times too slow, for no known reason, and Fe(CO)4 with H2, which changes spin, 20,000 times too fast. Its 20 activation energies are off by 7 kJ/mol (42%), which missed. In that order CCSD(T), which lacks that Ti case, is off by 6%, 16%, elevenfold, eightfold and 21%. Four more cases have no calculated rate. Nearly all the rates are of silanes and germanes, and none is of Mo, W, Ru, Rh or Ir, nor of an exchange between centres, a silylation, an addition to an oxo or a transfer of O. The second reactant is a small molecule that stands for one site of a surface, and its other groups only cap the bonds that would go on into the solid. It's free in the gas, so it lacks the solid's stiffness, crowding and neighbouring sites, and a cap that bends round and binds can set a value or a trend. Each molecule is taken as a monomer, though some dimerise, as many of Al's do. No site's model was checked against a measurement on a surface. So a small difference between two sites may be chance."], "members": [{"member": "a carbosilane ring of two Si (a low-k SiOCH, as cyclo[CH2SiH2CH2SiH2]), at its Si–C: Hf(CH3O)3Cp + cyclo[CH2SiH2CH2SiH2] → Hf(CH2SiH2CH2SiH2OCH3)(CH3O)2Cp (Cp is cyclopentadienyl, C5H5)", "note": "In the product the new group has bent back and binds the metal again (Hf–O 2.24 Å, order 0.38; Hf–O 2.08 Å, order 0.62), which lowers its enthalpy and entropy. A surface may not allow that, unless it's by a neighbouring group of the site itself. Its own record has other doubts.", "ωB97M-V": -67.9, "PW6B95-D3(BJ)": -63.5, "PBE0-D3(BJ)": -52.0, "r²SCAN-D4": -52.5}, {"member": "a geminal silanol (silica, as Si(OH)2(OSiH3)2), at its H–OSi(OH)(OSiH3)2: Hf(CH3O)3Cp + Si(OH)2(OSiH3)2 → Hf(OSi(OH)(OSiH3)2)(CH3O)2Cp + CH3OH (Cp is cyclopentadienyl, C5H5)", "note": "Its own record has doubts.", "ωB97M-V": -38.1, "PW6B95-D3(BJ)": -42.3, "PBE0-D3(BJ)": -36.6, "r²SCAN-D4": -32.5}, {"member": "a hydride (silica, as SiH(OSiH3)3), at its H–Si(OSiH3)3: Hf(CH3O)3Cp + SiH(OSiH3)3 → Hf(Si(OSiH3)3)(CH3O)2Cp + CH3OH (Cp is cyclopentadienyl, C5H5)", "ωB97M-V": 145.9, "PW6B95-D3(BJ)": 138.4, "PBE0-D3(BJ)": 131.8, "r²SCAN-D4": 151.5}, {"member": "a hydride (silica, as SiH(OSiH3)3), at its Si–H: Hf(CH3O)3Cp + SiH(OSiH3)3 → HfH(CH3O)2Cp + Si(OCH3)(OSiH3)3 (Cp is cyclopentadienyl, C5H5)", "ωB97M-V": 27.9, "PW6B95-D3(BJ)": 36.0, "PBE0-D3(BJ)": 32.3, "r²SCAN-D4": 32.3}, {"member": "a hydride on nitride (silicon nitride, as SiH(NH2)3), at its Si–H: Hf(CH3O)3Cp + SiH(NH2)3 → HfH(CH3O)2Cp + Si(NH2)3(OCH3) (Cp is cyclopentadienyl, C5H5)", "note": "Its own record has doubts.", "ωB97M-V": 27.9, "PW6B95-D3(BJ)": 34.5, "PBE0-D3(BJ)": 32.8, "r²SCAN-D4": 34.2}, {"member": "a lone silanol, in its smallest model (silica, as SiH3OH), at its H–OSiH3: Hf(CH3O)3Cp + SiH3OH → Hf(OSiH3)(CH3O)2Cp + CH3OH (Cp is cyclopentadienyl, C5H5)", "note": "Its own record has doubts.", "ωB97M-V": -25.2, "PW6B95-D3(BJ)": -25.2, "PBE0-D3(BJ)": -24.6, "r²SCAN-D4": -23.4}, {"member": "a pair of neighbouring silanols (silica, as HOSiH2OSiH2OH), at its H–OSiH2OSiH2OH: Hf(CH3O)3Cp + HOSiH2OSiH2OH → Hf(OSiH2OSiH2OH)(CH3O)2Cp + CH3OH (Cp is cyclopentadienyl, C5H5)", "note": "In the product the new group has bent back and binds the metal again (Hf–O 2.49 Å, order 0.28), which lowers its enthalpy and entropy. A surface may not allow that, unless it's by a neighbouring group of the site itself. Its own record has other doubts.", "ωB97M-V": -47.6, "PW6B95-D3(BJ)": -45.7, "PBE0-D3(BJ)": -41.9, "r²SCAN-D4": -43.8}, {"member": "a phenolic hydroxyl (an oxidised carbon mask, or a resist, as C6H5OH), at its H–OC6H5: Hf(CH3O)3Cp + C6H5OH → Hf(OC6H5)(CH3O)2Cp + CH3OH (Cp is cyclopentadienyl, C5H5)", "note": "Its own record has doubts.", "ωB97M-V": -12.3, "PW6B95-D3(BJ)": -11.9, "PBE0-D3(BJ)": -12.4, "r²SCAN-D4": -9.9}, {"member": "a silanol beside a fluoride (silica, as SiF(OH)(OSiH3)2), at its H–OSiF(OSiH3)2: Hf(CH3O)3Cp + SiF(OH)(OSiH3)2 → Hf(OSiF(OSiH3)2)(CH3O)2Cp + CH3OH (Cp is cyclopentadienyl, C5H5)", "note": "Its own record has doubts.", "ωB97M-V": -39.7, "PW6B95-D3(BJ)": -43.6, "PBE0-D3(BJ)": -38.3, "r²SCAN-D4": -34.9}, {"member": "a silanol beside a methyl (a low-k SiOCH, as Si(OH)(CH3)(OSiH3)2), at its H–OSi(CH3)(OSiH3)2: Hf(CH3O)3Cp + Si(OH)(CH3)(OSiH3)2 → Hf(OSi(CH3)(OSiH3)2)(CH3O)2Cp + CH3OH (Cp is cyclopentadienyl, C5H5)", "note": "Its own record has doubts.", "ωB97M-V": -39.2, "PW6B95-D3(BJ)": -42.0, "PBE0-D3(BJ)": -37.9, "r²SCAN-D4": -33.5}, {"member": "a silanol on nitride (silicon nitride, as Si(OH)(NH2)3), at its H–OSi(NH2)3: Hf(CH3O)3Cp + Si(OH)(NH2)3 → Hf(OSi(NH2)3)(CH3O)2Cp + CH3OH (Cp is cyclopentadienyl, C5H5)", "note": "Its own record has doubts.", "ωB97M-V": -22.5, "PW6B95-D3(BJ)": -22.2, "PBE0-D3(BJ)": -21.4, "r²SCAN-D4": -19.1}, {"member": "a silanone, which is an Si=O (silica, as Si(O)(OSiH3)2), at its Si–O: Hf(CH3O)3Cp + Si(O)(OSiH3)2 → Hf(OSi(OCH3)(OSiH3)2)(CH3O)2Cp (Cp is cyclopentadienyl, C5H5)", "ωB97M-V": -341.7, "PW6B95-D3(BJ)": -340.1, "PBE0-D3(BJ)": -339.2, "r²SCAN-D4": -334.1}, {"member": "a silazane ring of two Si (silicon nitride, as cyclo[NHSiH2NHSiH2]), at its H–cyclo[NSiH2NHSiH2]: Hf(CH3O)3Cp + cyclo[NHSiH2NHSiH2] → Hf(cyclo[NSiH2NHSiH2])(CH3O)2Cp + CH3OH (Cp is cyclopentadienyl, C5H5)", "note": "Its own record has doubts.", "ωB97M-V": 34.4, "PW6B95-D3(BJ)": 33.3, "PBE0-D3(BJ)": 31.1, "r²SCAN-D4": 37.7}, {"member": "a silazane ring of two Si (silicon nitride, as cyclo[NHSiH2NHSiH2]), at its Si–N: Hf(CH3O)3Cp + cyclo[NHSiH2NHSiH2] → Hf(NHSiH2NHSiH2OCH3)(CH3O)2Cp (Cp is cyclopentadienyl, C5H5)", "note": "In the product the new group has bent back and binds the metal again (Hf–N 2.45 Å, order 0.29), which lowers its enthalpy and entropy. A surface may not allow that, unless it's by a neighbouring group of the site itself. Its own record has other doubts.", "ωB97M-V": -107.0, "PW6B95-D3(BJ)": -100.1, "PBE0-D3(BJ)": -99.2, "r²SCAN-D4": -100.0}, {"member": "a siloxane ring of three Si (silica, as cyclo[OSiH2OSiH2OSiH2]), at its Si–O: Hf(CH3O)3Cp + cyclo[OSiH2OSiH2OSiH2] → Hf(OSiH2OSiH2OSiH2OCH3)(CH3O)2Cp (Cp is cyclopentadienyl, C5H5)", "note": "In the product the new group has bent back and binds the metal again (Hf–O 2.41 Å, order 0.20), which lowers its enthalpy and entropy. A surface may not allow that, unless it's by a neighbouring group of the site itself. Its own record has other doubts.", "ωB97M-V": -63.4, "PW6B95-D3(BJ)": -56.8, "PBE0-D3(BJ)": -52.2, "r²SCAN-D4": -54.6}, {"member": "a siloxane ring of two Si (silica, as cyclo[OSiH2OSiH2]), at its Si–O: Hf(CH3O)3Cp + cyclo[OSiH2OSiH2] → Hf(OSiH2OSiH2OCH3)(CH3O)2Cp (Cp is cyclopentadienyl, C5H5)", "note": "Its own record has doubts.", "ωB97M-V": -169.2, "PW6B95-D3(BJ)": -167.1, "PBE0-D3(BJ)": -163.9, "r²SCAN-D4": -166.2}, {"member": "an amino group (silicon nitride, as Si(NH2)4), at its H–NHSi(NH2)3: Hf(CH3O)3Cp + Si(NH2)4 → Hf(NHSi(NH2)3)(CH3O)2Cp + CH3OH (Cp is cyclopentadienyl, C5H5)", "note": "In the product the new group has bent back and binds the metal again (Hf–N 2.40 Å, order 0.35), which lowers its enthalpy and entropy. A surface may not allow that, unless it's by a neighbouring group of the site itself. Its own record has other doubts.", "ωB97M-V": 28.5, "PW6B95-D3(BJ)": 27.3, "PBE0-D3(BJ)": 30.0, "r²SCAN-D4": 35.2}, {"member": "an amino group (silicon nitride, as Si(NH2)4), at its Si–NH2: Hf(CH3O)3Cp + Si(NH2)4 → Hf(CH3O)2(NH2)Cp + Si(NH2)3(OCH3) (Cp is cyclopentadienyl, C5H5)", "note": "Its own record has doubts.", "ωB97M-V": 22.0, "PW6B95-D3(BJ)": 24.5, "PBE0-D3(BJ)": 24.4, "r²SCAN-D4": 24.0}, {"member": "an imide bridge (silicon nitride, as SiH3NHSiH3), at its H–N(SiH3)2: Hf(CH3O)3Cp + SiH3NHSiH3 → Hf(N(SiH3)2)(CH3O)2Cp + CH3OH (Cp is cyclopentadienyl, C5H5)", "ωB97M-V": 34.8, "PW6B95-D3(BJ)": 33.4, "PBE0-D3(BJ)": 32.3, "r²SCAN-D4": 37.5}, {"member": "boron's hydroxyl (silica, as B(OH)(OSiH3)2), at its H–OB(OSiH3)2: Hf(CH3O)3Cp + B(OH)(OSiH3)2 → Hf(OB(OSiH3)2)(CH3O)2Cp + CH3OH (Cp is cyclopentadienyl, C5H5)", "note": "Its own record has doubts.", "ωB97M-V": -15.7, "PW6B95-D3(BJ)": -17.1, "PBE0-D3(BJ)": -14.5, "r²SCAN-D4": -11.0}], "agreement": {"margin": 4.0, "all methods": {"on_each_member's_sign": {"agree": 20, "disagree": 0}, "on_each_pair's_order": {"agree": 170, "disagree": 0, "too_close_to_tell": 20}}, "PW6B95-D3(BJ) against ωB97M-V": {"on_each_member's_sign": {"agree": 20, "disagree": 0}, "on_each_pair's_order": {"agree": 173, "disagree": 0}, "mean_difference": 0.895, "mean_absolute_difference_as_percent_of_the_mean_size": 5.0, "mean_absolute_difference_in_changes_between_members_as_percent_of_their_mean_size": 4.9}, "PBE0-D3(BJ) against ωB97M-V": {"on_each_member's_sign": {"agree": 20, "disagree": 0}, "on_each_pair's_order": {"agree": 172, "disagree": 0, "too_close_to_tell": 18}, "mean_difference": 2.43, "mean_absolute_difference_as_percent_of_the_mean_size": 6.8, "mean_absolute_difference_in_changes_between_members_as_percent_of_their_mean_size": 6.3}, "r²SCAN-D4 against ωB97M-V": {"on_each_member's_sign": {"agree": 20, "disagree": 0}, "on_each_pair's_order": {"agree": 176, "disagree": 0, "too_close_to_tell": 14}, "mean_difference": 5.25, "mean_absolute_difference_as_percent_of_the_mean_size": 8.0, "mean_absolute_difference_in_changes_between_members_as_percent_of_their_mean_size": 3.3}}}, {"quantity": "the enthalpy of the fastest path's highest saddle over the free reactants at 298 K, in kJ/mol", "methods_and_checks": ["Single points in def2-TZVPD in PySCF, on ωB97X-D3(BJ) structures (or in a few cases ωB97X-V's) that the learned potential OrbMol-v2 proposed, with harmonic thermal terms. Each is one reaction of free molecules in the gas, which was listed by rule, and the pair may react faster in another way. Against measurements on small molecules, ωB97M-V missed three of our five marks. Its reaction enthalpies are off by 7 kJ/mol on average (8%) in 27 cases with no transition metal, which passed, and by 20 (24%) in 14 with one, which missed. Its 16 rates of abstraction are off threefold on average, which passed. Its 12 other rates are off twentyfold, and their changes between like cases by 106%, which missed. The worst are its only two of transition metals: Ti(NMe2)4 with NH3 is ten million times too slow, for no known reason, and Fe(CO)4 with H2, which changes spin, 20,000 times too fast. Its 20 activation energies are off by 7 kJ/mol (42%), which missed. In that order CCSD(T), which lacks that Ti case, is off by 6%, 16%, elevenfold, eightfold and 21%. Four more cases have no calculated rate. Nearly all the rates are of silanes and germanes, and none is of Mo, W, Ru, Rh or Ir, nor of an exchange between centres, a silylation, an addition to an oxo or a transfer of O. The second reactant is a small molecule that stands for one site of a surface, and its other groups only cap the bonds that would go on into the solid. It's free in the gas, so it lacks the solid's stiffness, crowding and neighbouring sites, and a cap that bends round and binds can set a value or a trend. Each molecule is taken as a monomer, though some dimerise, as many of Al's do. No site's model was checked against a measurement on a surface. So a small difference between two sites may be chance."]}]}